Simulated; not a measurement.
{"formula": "RaSrPb2O6", "space_group": "Pmc2_1", "property": "effective masses", "method": {"name": "r²SCAN without spin–orbit coupling or phonons, as the bare bands' conductivity masses, averaged over each edge's carriers at 300 K", "program": "The DFT code and BoltzTraP2 26.3.1", "known_error": "In our tests against HSE06 with spin–orbit coupling, r²SCAN's mean masses were 8% off for the electrons of 12 semiconductors and 13% off for the holes of nine, which were mostly too light."}, "notes": ["A carrier's mass is the harmonic mean over directions.", "The distance to the next band is the least at one k-point, among the states within 0.1 eV of the edge.", "Spin–orbit coupling on its heavy atoms can change the masses markedly.", "Coordinates of k are in the reciprocal axes of the conventional cell.", "The remaining notes are on the crystal's structure and ground state.", "Nearly all the compounds of Ra from which the hull is built are copies of like elements' compounds, so a missing competing phase is likelier than usual."], "caution": "Some of these results are doubtful; see the notes after them.", "structure": {"cell": {"a": 8.556, "b": 6.029, "c": 6.055}, "sites": [["Ra", "2a", 0, 0.2434, 0], ["Sr", "2b", 0.5, 0.2529, 0.0611], ["Pb", "4c", 0.2573, 0.2496, 0.5223], ["O", "2a", 0, 0.2982, 0.5212], ["O", "2b", 0.5, 0.1642, 0.4857], ["O", "4c", 0.2289, 0.0385, 0.2325], ["O", "4c", 0.3007, 0.4655, 0.8041]], "relaxed_in": "r²SCAN", "starting_structure": "a guess, made by putting other elements into another crystal's structure, with its cell estimated from like compounds, by learned potentials and a fit to DFT's volumes"}, "values": {"electron_mass_mₑ": 0.6, "electron_masses_by_direction_mₑ": {"along c": 0.5, "along a": 0.59, "along b": 0.76}, "electron_density_of_states_mass_mₑ": 0.6, "effective_density_of_conduction_states_at_300_K_per_cm3": 1.2e+19, "conduction_bottom_at": "Γ", "distance_to_the_next_conduction_band_eV": 2.24, "hole_mass_mₑ": 2.0, "hole_masses_by_direction_mₑ": {"along a": 1.8, "along c": 1.9, "along b": 2.4}, "hole_density_of_states_mass_mₑ": 6.1, "effective_density_of_valence_states_at_300_K_per_cm3": 3.7e+20, "valence_top_at": "near k = (0.21, 0.5, 0.4)", "distance_to_the_next_valence_band_eV": 0.0}, "ground_state": {"method": "r²SCAN", "program": "dft", "energy_above_hull_meV_per_atom": 20, "magnetic_order": "none"}, "notes_on_the_results": {"notes": ["HSE06 puts the valence top at Γ, so the holes' masses may differ from these.", "The remaining notes are on the crystal's structure and ground state.", "At its size, the gap in r²SCAN is typically 20 to 40% too narrow, by our tests, and can be under half the real one."]}, "run_times": {"this_property": ["r²SCAN single point with band energies, 6 runs (20 atoms, 72 k-points): from 24 s (bands at 115 k-points) to 2.6 min (bands at 320 k-points) on 16 vCPUs, summing to 8.8 min.", "r²SCAN single point with band energies (20 atoms, 72 k-points, bands at 1 k-point): 21 s on 4 vCPUs (AMD EPYC).", "BoltzTraP2, band interpolation and Boltzmann transport (20 atoms, 10 bands, 644 irreducible k-points): 18 s on 4 vCPUs (AMD EPYC).", "Together these used 2.4 vCPU-hours."]}}